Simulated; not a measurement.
{"series": "Wet etching of GeH(GeH₃)₂–H by OH⁻", "what_changes": "the number of explicit waters", "about": "These values are gathered from the members' own records, and the series may have further members that aren't given here. A pair of members is compared in the methods that have both. The methods disagree on it if two put it in opposite orders, each by more than any stated margin, and it's otherwise too close to tell if one is within that margin. Signs are counted likewise. A percentage is null where the mean size is within the margin. Agreement between methods doesn't show that they're right.", "quantities": [{"quantity": "the free-energy barrier at 25 °C, in kJ/mol, as the largest rise from the separate reactants, their complex or an intermediate", "methods_and_checks": ["Each cluster is a free molecule, whose name gives the bond that breaks after a dash, or as atoms 1 and 2 of its SMILES, and one step's rate isn't a film's etch rate. The functionals' values are def2-TZVPD single points by PySCF 2.15.1, in SMD water unless another continuum is named, on B3LYP-D4's structures, which a learned potential proposed, and with B3LYP-D4's vibrations. Any CCSD(T) is Psi4 1.11's DLPNO, with MP2's correction to the basis limit and ωB97M-V's solvation. The separate reactants are the cluster alone, and the etchant with its waters, each at 1 mol/L but for water, which is pure. Every method's barrier is along the path whose top is the lowest found by ωB97M-V, though it may start from a minimum beside that path, and every method's highest free energy is on that same path, which needn't be the lowest by the other methods. These calculations missed their check against measurements. ωB97M-V's barriers are 13 kJ/mol (17%) off on average for molecules in water, and order 49 of 53 clearly different pairs rightly, but its differences are about as far off as the measured ones are large. Against films' etch rates it's 27 kJ/mol (30%) off for Si, Ge and their compounds, and 44 (54%) too low for metals' oxides. It orders only 24 of 35 clear pairs of films rightly, and wrongly makes nitride faster than silica in dilute HF, and Ge slower than Si in H₂O₂.", {"for": ["no further water molecules", "1 further water molecule"], "about": "The continuum alone hydrates a small ion too weakly, so with few waters the separate reactants lie too high, by tens of kJ/mol where there are none, and the levels above them are too low. The barrier can still be much higher, with so little water to carry a proton or hydrate the group that leaves."}, "Water's own path also runs in such a bath, so a barrier above water's doesn't mean that this etchant slows the step."], "members": [{"member": "no further water molecules", "note": "Direct. Its record lists a doubt.", "ωB97M-V": 79.9, "PBE0-D3(BJ)": 82.9, "r²SCAN-D4": 77.3, "LC-ωPBE-D3(BJ)": 85.7, "CCSD(T)": 89.6, "ωB97M-V in C-PCM": 46.6}, {"member": "1 further water molecule", "note": "Direct.", "ωB97M-V": 99.8, "PBE0-D3(BJ)": 101.2, "r²SCAN-D4": 98.1, "LC-ωPBE-D3(BJ)": 104.7, "ωB97M-V in C-PCM": 87.6}, {"member": "2 further water molecules", "note": "Associative. Its record lists a doubt.", "ωB97M-V": 111.4, "PBE0-D3(BJ)": 113.7, "r²SCAN-D4": 111.3, "LC-ωPBE-D3(BJ)": 116.7, "ωB97M-V in C-PCM": 111.9}, {"member": "3 further water molecules", "note": "Direct. Its record lists a doubt.", "ωB97M-V": 121.4, "PBE0-D3(BJ)": 125.1, "r²SCAN-D4": 124.5, "LC-ωPBE-D3(BJ)": 126.7, "CCSD(T)": 135.6, "ωB97M-V in C-PCM": 134.0}, {"member": "4 further water molecules", "note": "Direct.", "ωB97M-V": 125.8, "PBE0-D3(BJ)": 126.3, "r²SCAN-D4": 125.7, "LC-ωPBE-D3(BJ)": 130.5, "ωB97M-V in C-PCM": 127.3}, {"member": "6 further water molecules", "note": "Direct.", "ωB97M-V": 124.0, "PBE0-D3(BJ)": 126.1, "r²SCAN-D4": 123.3, "LC-ωPBE-D3(BJ)": 132.5, "ωB97M-V in C-PCM": 127.3}], "agreement": {"margin": 4.0, "all methods": {"on_each_member's_sign": {"agree": 6, "disagree": 0}, "on_each_pair's_order": {"agree": 12, "disagree": 2, "too_close_to_tell": 1}}, "PBE0-D3(BJ) against ωB97M-V": {"on_each_member's_sign": {"agree": 6, "disagree": 0}, "on_each_pair's_order": {"agree": 12, "disagree": 0, "too_close_to_tell": 3}, "mean_difference": 2.17, "mean_absolute_difference_as_percent_of_the_mean_size": 2.0, "mean_absolute_difference_in_changes_between_members_as_percent_of_their_mean_size": 6.7}, "r²SCAN-D4 against ωB97M-V": {"on_each_member's_sign": {"agree": 6, "disagree": 0}, "on_each_pair's_order": {"agree": 12, "disagree": 0, "too_close_to_tell": 3}, "mean_difference": -0.35, "mean_absolute_difference_as_percent_of_the_mean_size": 1.3, "mean_absolute_difference_in_changes_between_members_as_percent_of_their_mean_size": 10.9}, "LC-ωPBE-D3(BJ) against ωB97M-V": {"on_each_member's_sign": {"agree": 6, "disagree": 0}, "on_each_pair's_order": {"agree": 12, "disagree": 0, "too_close_to_tell": 3}, "mean_difference": 5.75, "mean_absolute_difference_as_percent_of_the_mean_size": 5.2, "mean_absolute_difference_in_changes_between_members_as_percent_of_their_mean_size": 7.0}, "ωB97M-V in C-PCM against ωB97M-V": {"on_each_member's_sign": {"agree": 6, "disagree": 0}, "on_each_pair's_order": {"agree": 12, "disagree": 1, "too_close_to_tell": 2}, "mean_difference": -4.6, "mean_absolute_difference_as_percent_of_the_mean_size": 9.6, "mean_absolute_difference_in_changes_between_members_as_percent_of_their_mean_size": 88.8}, "CCSD(T) against ωB97M-V": {"on_each_member's_sign": {"agree": 2, "disagree": 0}, "on_each_pair's_order": {"agree": 1, "disagree": 0}, "mean_difference": 11.9, "mean_absolute_difference_as_percent_of_the_mean_size": 11.9, "mean_absolute_difference_in_changes_between_members_as_percent_of_their_mean_size": 10.8}}}, {"quantity": "the path's highest free energy above the separate reactants at 25 °C, in kJ/mol", "methods_and_checks": ["Each cluster is a free molecule, whose name gives the bond that breaks after a dash, or as atoms 1 and 2 of its SMILES, and one step's rate isn't a film's etch rate. The functionals' values are def2-TZVPD single points by PySCF 2.15.1, in SMD water unless another continuum is named, on B3LYP-D4's structures, which a learned potential proposed, and with B3LYP-D4's vibrations. Any CCSD(T) is Psi4 1.11's DLPNO, with MP2's correction to the basis limit and ωB97M-V's solvation. The separate reactants are the cluster alone, and the etchant with its waters, each at 1 mol/L but for water, which is pure. Every method's barrier is along the path whose top is the lowest found by ωB97M-V, though it may start from a minimum beside that path, and every method's highest free energy is on that same path, which needn't be the lowest by the other methods. These calculations missed their check against measurements. ωB97M-V's barriers are 13 kJ/mol (17%) off on average for molecules in water, and order 49 of 53 clearly different pairs rightly, but its differences are about as far off as the measured ones are large. Against films' etch rates it's 27 kJ/mol (30%) off for Si, Ge and their compounds, and 44 (54%) too low for metals' oxides. It orders only 24 of 35 clear pairs of films rightly, and wrongly makes nitride faster than silica in dilute HF, and Ge slower than Si in H₂O₂.", {"for": ["no further water molecules", "1 further water molecule"], "about": "The continuum alone hydrates a small ion too weakly, so with few waters the separate reactants lie too high, by tens of kJ/mol where there are none, and the levels above them are too low. The barrier can still be much higher, with so little water to carry a proton or hydrate the group that leaves."}, "Water's own path also runs in such a bath, so a barrier above water's doesn't mean that this etchant slows the step."], "members": [{"member": "no further water molecules", "ωB97M-V": 79.9, "PBE0-D3(BJ)": 82.9, "r²SCAN-D4": 77.3, "LC-ωPBE-D3(BJ)": 85.7, "CCSD(T)": 89.6, "ωB97M-V in C-PCM": 46.6}, {"member": "1 further water molecule", "ωB97M-V": 99.8, "PBE0-D3(BJ)": 101.2, "r²SCAN-D4": 98.1, "LC-ωPBE-D3(BJ)": 104.7, "ωB97M-V in C-PCM": 87.6}, {"member": "2 further water molecules", "ωB97M-V": 111.4, "PBE0-D3(BJ)": 113.7, "r²SCAN-D4": 111.3, "LC-ωPBE-D3(BJ)": 116.7, "ωB97M-V in C-PCM": 111.9}, {"member": "3 further water molecules", "ωB97M-V": 121.4, "PBE0-D3(BJ)": 125.1, "r²SCAN-D4": 124.5, "LC-ωPBE-D3(BJ)": 126.7, "CCSD(T)": 135.6, "ωB97M-V in C-PCM": 134.0}, {"member": "4 further water molecules", "ωB97M-V": 125.8, "PBE0-D3(BJ)": 126.3, "r²SCAN-D4": 125.7, "LC-ωPBE-D3(BJ)": 130.5, "ωB97M-V in C-PCM": 127.3}, {"member": "6 further water molecules", "ωB97M-V": 124.0, "PBE0-D3(BJ)": 126.1, "r²SCAN-D4": 123.3, "LC-ωPBE-D3(BJ)": 132.5, "ωB97M-V in C-PCM": 127.3}], "agreement": {"margin": 4.0, "all methods": {"on_each_member's_sign": {"agree": 6, "disagree": 0}, "on_each_pair's_order": {"agree": 12, "disagree": 2, "too_close_to_tell": 1}}, "PBE0-D3(BJ) against ωB97M-V": {"on_each_member's_sign": {"agree": 6, "disagree": 0}, "on_each_pair's_order": {"agree": 12, "disagree": 0, "too_close_to_tell": 3}, "mean_difference": 2.17, "mean_absolute_difference_as_percent_of_the_mean_size": 2.0, "mean_absolute_difference_in_changes_between_members_as_percent_of_their_mean_size": 6.7}, "r²SCAN-D4 against ωB97M-V": {"on_each_member's_sign": {"agree": 6, "disagree": 0}, "on_each_pair's_order": {"agree": 12, "disagree": 0, "too_close_to_tell": 3}, "mean_difference": -0.35, "mean_absolute_difference_as_percent_of_the_mean_size": 1.3, "mean_absolute_difference_in_changes_between_members_as_percent_of_their_mean_size": 10.9}, "LC-ωPBE-D3(BJ) against ωB97M-V": {"on_each_member's_sign": {"agree": 6, "disagree": 0}, "on_each_pair's_order": {"agree": 12, "disagree": 0, "too_close_to_tell": 3}, "mean_difference": 5.75, "mean_absolute_difference_as_percent_of_the_mean_size": 5.2, "mean_absolute_difference_in_changes_between_members_as_percent_of_their_mean_size": 7.0}, "ωB97M-V in C-PCM against ωB97M-V": {"on_each_member's_sign": {"agree": 6, "disagree": 0}, "on_each_pair's_order": {"agree": 12, "disagree": 1, "too_close_to_tell": 2}, "mean_difference": -4.6, "mean_absolute_difference_as_percent_of_the_mean_size": 9.6, "mean_absolute_difference_in_changes_between_members_as_percent_of_their_mean_size": 88.8}, "CCSD(T) against ωB97M-V": {"on_each_member's_sign": {"agree": 2, "disagree": 0}, "on_each_pair's_order": {"agree": 1, "disagree": 0}, "mean_difference": 11.9, "mean_absolute_difference_as_percent_of_the_mean_size": 11.9, "mean_absolute_difference_in_changes_between_members_as_percent_of_their_mean_size": 10.8}}}]}